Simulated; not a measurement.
{"material": "Fm-3m TaN(100) on Pnma YScO₃(100)", "family": "metals on semiconductors and insulators", "design": {"substrate": "YScO3", "film": "TaN Fm-3m", "fit": 1}, "method": "One abrupt interface between two stoichiometric slabs in vacuum, at 0 K, with the film strained to the substrate. Indices are on the axes of each space group's standard setting. Each crystal was relaxed beforehand in r²SCAN+rVV10 in VASP. The learned potential PET-MAD ranked its faces and endings, and with D3 chose the arrangement, and but for magnetic metals and some other magnets set the film's thinning and inner displacements and each slab's far face, which DFT holds as they are. r²SCAN+rVV10 in our DFT code (PAW, 480 eV, dipole correction) relaxed up to 6 Å on each side of the interface, and the same atoms of each slab alone, for up to three pairs of endings. The values are those of the pair with the highest work of separation less the cost of its two cuts, which is the potential's less what the bare slabs gain in DFT. Band edges are those of the unstrained bulk crystals in HSE06, plus any spin–orbit shift from r²SCAN in VASP, lined up by the atoms' potentials in each slab's middle, and followed to the interface along any field there.", "check_against_measurements": {"summary": "The barriers were compared with published measurements on 249 pairs, whatever face was measured and with a pair's two barriers related by its measured gap, and were 0.45 eV off for electrons and 0.53 for holes (root mean square), with the largest misses on wide gaps. Their differences between two substrates under one metal beat predicting none, though for electrons only narrowly without the gaps of over 5 eV, but those between two metals on one substrate didn't: they were 0.44 eV off against 0.38, though 70% of those measured at 0.2 eV or more had the right sign. The works were compared with those of 62 pairs, mostly from liquid drops on ceramics or glass and then raised by 28% (the median by which the solid metals' calculated surface energies exceed their liquids' measured surface tensions), and were 0.76 J/m² too high on average, most of all on nitrides, SiC and diamond, and their differences were worse than predicting none (1.04 against 0.54 J/m²). The dipole is unchecked. Where two metals' barriers were calculated to differ by 0.65 eV or more, the measured difference was typically a third of that, so a ranking of metals is the calculation's, and may not hold in real contacts. The 25 electron barriers that were calculated at 0.6 eV or less, with 1.5 eV or more for holes, were 0.5 eV too low on average. About a fifth of the library was added after this comparison: most of its magnets, ordered alloys and semimetals, every crystal of over 24 atoms, and those with Pr, Nd or a noble gas. Eleven electron barriers with those metals, seven of them Cr's, were then 0.77 eV off, or 0.43 without Cr on BN, which was 2.2 eV too low. Three more were stopped unfinished.", "properties": {"electron barrier": {"bar": "missed, with an error in a change of substrate of 0.63 eV, against a bar of 0.40 and 1.31 for predicting no change", "least_change_taken_as_resolved": "0.65 eV"}, "hole barrier": {"bar": "missed, with an error in a change of substrate of 0.80 eV, against a bar of 0.40 and 1.71 for predicting no change", "least_change_taken_as_resolved": "0.8 eV"}}, "failed": {"a barrier's change between two metals on one substrate": "an error of 0.44 eV, against a bar of 0.40 and 0.38 for predicting no change", "work of separation": "an error in a change of 1.04 J/m², against a bar of 0.45 and 0.54 for predicting no change"}}, "known_limit": "Against measurements of liquid metals on crystals with a gap, this method's works of separation did worse than predicting no change. They are those of ideal, clean faces, and can be many times the measured ones, above all on diamond, SiC and nitrides.", "warnings": ["Nothing tests how far the two crystals would react in time, or whether this interface could be grown. Other faces, endings or oxygen contents can give very different values."], "caution": "Some of these results are doubtful; see the notes after them.", "substrate": {"formula": "YScO3", "space_group": "Pnma", "lattice_lengths_A": [5.715, 7.888, 5.417], "face": "(100)", "cells_in_the_ending": 1, "outer_planes_before_relaxing": "O₂, YO at 0.8 Å, Sc₂ at 1.1 Å, YO at 1.4 Å", "on_the_relaxed_bare_face": "each element's outermost atom lies at a depth of 0.0 Å for O, 0.7 Å for Y and 0.9 Å for Sc", "hse06_gap_eV": 6.3, "r2scan_rvv10_gap_without_spin_orbit_coupling_eV": 5.03, "spin_orbit_coupling_included": true, "bare_ionisation_energy_eV": 7.09, "bare_electron_affinity_eV": 0.79}, "film": {"formula": "TaN", "space_group": "Fm-3m", "lattice_lengths_A": [4.389, 4.389, 4.389], "face": "(100)", "cells_in_the_ending": 1, "outer_planes_before_relaxing": "TaN, TaN at 2.2 Å", "on_the_relaxed_bare_face": "each element's outermost atom lies at a depth of 0.0 Å for N and 0.4 Å for Ta", "note": "The lattice lengths are the unstrained crystal's, and the bare levels the strained film's.", "bare_work_function_eV": 3.14}, "fit": "9 cells of TaN(100) on 2 of YScO₃(100), with [02-1] along [01-1], in 85.5 Å² and 248 atoms; the film is strained by +3.0% and −4.3% in the plane and +0.6% along its normal", "values": {"electron_barrier_eV": 2.14, "hole_barrier_eV": 4.16, "work_of_separation_J_per_m2": 2.42, "shortest_distance_across_A": 2.04, "interface_dipole_eV": 0.2}, "standard_errors": {}, "definitions": {"electron_barrier_eV": "The substrate's conduction edge less the Fermi level.", "hole_barrier_eV": "The Fermi level less the substrate's valence edge.", "work_of_separation_J_per_m2": "The energy to part the interface into two relaxed slabs, with the film still strained.", "shortest_distance_across_A": "The shortest distance between an atom of the substrate and one of the film.", "interface_dipole_eV": "How far joining raises the film's levels against the substrate's, from where a common vacuum level puts them."}, "search": ["the learned potential PET-MAD, with D3's dispersion, relaxed 32 placings, and has a work of separation of 2.32 J/m² for this one", "YScO₃ ends, before relaxing and in one cell of its face, in O₂, YO at 0.8 Å, Sc₂ at 1.1 Å, YO at 1.4 Å", "TaN ends, before relaxing and in one cell of its face, in TaN, TaN at 2.2 Å"], "other_endings": [], "bonding": "shortest distance across 2.04 Å (Ta–O, the film's atom first); contacts within 1.17 times their covalent radii and 0.7 Å of both atoms' shortest: Ta–O 8.2 per nm² at 2.04–2.25 Å, N–Sc 5.9 per nm² at 2.21–2.76 Å, N–Y 4.7 per nm² at 2.31–2.87 Å", "structure": {"cell_A": [[5.417, 7.888, 0.0], [-5.417, 7.888, 0.0], [0.0, 0.0, 46.08]], "symbols": "O O Y O Sc Sc O Y O O O O Y O Sc Sc O Y O O O O Y O Sc Sc O Y O O O O Y O Sc Sc O Y O O O O Y O Sc Sc O Y O O O O Y O Sc Sc O Y O O O O Y O Sc Sc O Y O O O O Y O Sc Sc O Y O O O O Y O Sc Sc O Y O O O O Y O Sc Sc O Y O O O O Y O Sc Sc O Y O O O O Y O Sc Sc O Y O O O O Y O Sc Sc O Y O O O O Y O Sc Sc O Y O O Ta N Ta N Ta N Ta N Ta N Ta N Ta N Ta N Ta N Ta N Ta N Ta N Ta N Ta N Ta N Ta N Ta N Ta N Ta N Ta N Ta N Ta N Ta N Ta N Ta N Ta N Ta N Ta N Ta N Ta N Ta N Ta N Ta N Ta N Ta N Ta N Ta N Ta N Ta N Ta N Ta N Ta N Ta N Ta N Ta N Ta N Ta N Ta N Ta N Ta N Ta N Ta N Ta N Ta N", "substrate_atoms": 140, "positions_from_the_learned_potential_A": [[-1.98, 11.7, 7.06], [-1.98, 8.03, 7.06], [2.8, 5.92, 7.74], [0.57, 1.97, 7.51], [5.25, 8.0, 7.92], [-0.17, 3.83, 7.92], [-0.51, 13.81, 8.07], [-2.76, 9.86, 8.07], [1.57, 4.49, 9.02], [1.57, 7.35, 9.02], [-1.02, 11.32, 9.67], [-1.02, 8.39, 9.67], [0.15, 5.92, 10.33], [-3.43, 9.86, 10.34], [-2.74, 7.91, 10.7], [2.67, 3.92, 10.7], [3.39, 5.92, 10.95], [-0.11, 9.86, 11.09], [1.04, 4.48, 11.85], [1.05, 7.35, 11.85], [-1.68, 11.3, 12.46], [-1.68, 8.42, 12.46], [2.61, 5.92, 13.2], [0.7, 1.97, 13.24], [0.0, 0.0, 13.56], [-0.0, 3.94, 13.56], [-0.7, 13.8, 13.89], [-2.61, 9.86, 13.93], [1.68, 4.48, 14.66], [1.68, 7.36, 14.66], [-1.03, 11.3, 15.32], [-1.03, 8.42, 15.32], [0.1, 5.92, 16.06], [-3.41, 9.86, 16.09], [-2.71, 7.89, 16.42], [-2.71, 11.83, 16.42], [3.41, 5.92, 16.75], [-0.1, 9.86, 16.78], [1.03, 4.48, 17.52], [1.03, 7.36, 17.52], [-1.68, 11.3, 18.18], [-1.68, 8.42, 18.18], [2.61, 5.92, 18.91], [0.7, 1.97, 18.95], [0.0, 0.0, 19.28], [-0.0, 3.94, 19.28], [-0.7, 13.8, 19.6], [-2.61, 9.86, 19.64], [1.68, 4.48, 20.38], [1.68, 7.36, 20.38], [-1.09, 11.25, 20.92], [-1.08, 8.4, 20.96], [0.1, 5.94, 21.77], [-3.41, 9.89, 21.87], [-2.71, 7.87, 22.14], [-2.67, 11.86, 22.08], [3.42, 5.93, 22.43], [-0.14, 9.82, 22.34], [1.12, 4.63, 23.45], [0.97, 7.5, 23.21], [-1.37, 11.26, 23.56], [-1.5, 8.56, 23.62], [2.69, 6.09, 24.54], [0.74, 2.12, 24.7], [-5.23, 8.09, 25.16], [-0.16, 3.94, 24.92], [0.15, 13.98, 25.57], [-2.51, 10.04, 25.02], [-2.12, 12.25, 25.7], [1.5, 7.44, 25.71], [-1.98, 3.81, 7.06], [3.43, 8.03, 7.06], [-2.62, 5.92, 7.74], [0.57, 9.86, 7.51], [-0.17, 8.0, 7.92], [-0.17, 11.72, 7.92], [-0.51, 5.92, 8.07], [2.65, 9.86, 8.07], [1.57, 12.38, 9.02], [-3.84, 7.35, 9.02], [-1.02, 3.44, 9.67], [4.4, 8.39, 9.67], [0.15, 13.81, 10.33], [1.99, 9.86, 10.34], [2.67, 7.91, 10.7], [2.67, 11.81, 10.7], [-2.03, 5.92, 10.95], [-0.11, 1.97, 11.09], [1.04, 12.37, 11.85], [-4.37, 7.35, 11.85], [-1.68, 3.41, 12.46], [3.73, 8.42, 12.46], [-2.81, 5.92, 13.2], [0.7, 9.86, 13.24], [-0.0, 7.89, 13.56], [-0.0, 11.83, 13.56], [-0.7, 5.92, 13.89], [2.81, 9.86, 13.93], [1.68, 12.36, 14.66], [-3.73, 7.36, 14.66], [-1.03, 3.41, 15.32], [4.39, 8.42, 15.32], [0.1, 13.8, 16.06], [2.01, 9.86, 16.09], [2.71, 7.89, 16.42], [2.71, 11.83, 16.42], [-2.01, 5.92, 16.75], [-0.1, 1.97, 16.78], [1.03, 12.36, 17.52], [-4.39, 7.36, 17.52], [-1.68, 3.41, 18.18], [3.73, 8.42, 18.18], [-2.81, 5.92, 18.91], [0.7, 9.86, 18.95], [-0.0, 7.89, 19.28], [-0.0, 11.83, 19.28], [-0.7, 5.92, 19.6], [2.81, 9.86, 19.64], [1.68, 12.36, 20.38], [-3.73, 7.36, 20.38], [-1.0, 3.43, 21.07], [4.36, 8.41, 21.03], [0.14, 13.83, 21.76], [2.06, 9.86, 21.9], [2.69, 7.87, 22.08], [-2.68, 3.96, 22.15], [-1.97, 5.91, 22.62], [-0.11, 1.88, 22.48], [1.04, 12.39, 23.27], [-4.42, 7.46, 23.23], [-1.6, 3.2, 23.82], [3.79, 8.2, 23.98], [-3.08, 5.81, 24.72], [-0.13, 9.79, 25.56], [-0.41, 7.68, 25.09], [-0.1, 11.92, 25.11], [-0.96, 5.7, 25.51], [2.42, 9.57, 25.13], [1.9, 11.67, 25.69], [-2.93, 7.88, 25.64], [-0.06, 12.05, 38.66], [-2.17, 12.49, 39.02], [-2.17, 12.5, 36.73], [-0.07, 12.06, 36.47], [-0.08, 12.06, 34.24], [-2.19, 12.49, 34.47], [-2.15, 12.47, 32.25], [-0.05, 11.9, 31.98], [-0.09, 11.91, 29.76], [-2.17, 12.47, 30.04], [-2.22, 12.4, 27.73], [-0.07, 12.0, 27.56], [-3.07, 5.91, 38.66], [0.24, 14.24, 39.02], [0.23, 14.25, 36.73], [-3.08, 5.92, 36.47], [-3.09, 5.92, 34.24], [0.22, 14.25, 34.47], [0.21, 14.11, 32.25], [-3.08, 5.96, 31.98], [-3.04, 5.95, 29.75], [0.24, 14.1, 30.03], [0.2, 14.15, 27.73], [-3.06, 5.8, 27.55], [-0.67, 7.67, 38.66], [-2.77, 8.11, 39.02], [-2.77, 8.11, 36.73], [-0.67, 7.68, 36.47], [-0.68, 7.67, 34.24], [-2.79, 8.11, 34.47], [-2.74, 8.13, 32.24], [-0.66, 7.53, 31.96], [-0.69, 7.57, 29.72], [-2.77, 8.14, 30.02], [-2.85, 7.97, 27.7], [-0.68, 7.65, 27.48], [1.74, 9.42, 38.66], [-0.36, 9.86, 39.02], [-0.37, 9.87, 36.73], [1.74, 9.43, 36.47], [1.72, 9.43, 34.24], [-0.38, 9.86, 34.47], [-0.39, 9.72, 32.25], [1.75, 9.45, 31.98], [1.77, 9.48, 29.76], [-0.35, 9.73, 30.03], [-0.28, 9.81, 27.72], [1.82, 9.34, 27.57], [-1.27, 3.28, 38.66], [2.04, 11.61, 39.02], [2.04, 11.62, 36.73], [-1.27, 3.29, 36.47], [-1.28, 3.29, 34.24], [2.02, 11.62, 34.47], [2.08, 11.65, 32.24], [-1.26, 3.2, 31.94], [-1.28, 3.24, 29.7], [2.04, 11.67, 30.03], [2.08, 11.57, 27.73], [-1.21, 3.24, 27.33], [1.14, 5.04, 38.66], [-0.97, 5.48, 39.02], [-0.97, 5.48, 36.73], [1.13, 5.05, 36.47], [1.12, 5.04, 34.24], [-0.99, 5.48, 34.47], [-0.99, 5.37, 32.24], [1.14, 5.0, 31.97], [1.15, 5.03, 29.72], [-0.96, 5.39, 30.0], [-0.92, 5.45, 27.68], [1.14, 4.93, 27.41], [3.55, 6.79, 38.66], [1.44, 7.23, 39.02], [1.44, 7.24, 36.73], [3.54, 6.8, 36.47], [3.53, 6.8, 34.24], [1.42, 7.23, 34.47], [1.46, 7.24, 32.24], [3.54, 6.76, 31.98], [3.55, 6.72, 29.76], [1.44, 7.26, 30.02], [1.47, 7.13, 27.73], [3.54, 6.74, 27.54], [-4.88, 8.54, 38.66], [3.85, 8.98, 39.02], [3.85, 8.99, 36.73], [-4.88, 8.55, 36.47], [-4.9, 8.55, 34.24], [3.83, 8.99, 34.47], [3.85, 8.93, 32.25], [-4.87, 8.42, 31.96], [-4.89, 8.41, 29.73], [3.85, 8.91, 30.04], [3.9, 8.97, 27.81], [-4.92, 8.5, 27.43], [-2.47, 10.3, 38.66], [0.84, 2.85, 39.02], [0.84, 2.85, 36.73], [-2.48, 10.3, 36.47], [-2.49, 10.3, 34.24], [0.82, 2.85, 34.47], [0.83, 2.76, 32.24], [-2.47, 10.31, 31.97], [-2.41, 10.29, 29.73], [0.86, 2.77, 30.02], [0.83, 2.78, 27.86], [-2.47, 10.17, 27.48]], "relaxed_positions_A": [[-1.98, 11.7, 7.06], [-1.98, 8.03, 7.06], [2.8, 5.92, 7.74], [0.57, 1.97, 7.51], [5.25, 8.0, 7.92], [-0.17, 3.83, 7.92], [-0.51, 13.81, 8.07], [-2.76, 9.86, 8.07], [1.57, 4.49, 9.02], [1.57, 7.35, 9.02], [-1.02, 11.32, 9.67], [-1.02, 8.39, 9.67], [0.15, 5.92, 10.33], [-3.43, 9.86, 10.34], [-2.74, 7.91, 10.7], [2.67, 3.92, 10.7], [3.39, 5.92, 10.95], [-0.11, 9.86, 11.09], [1.04, 4.48, 11.85], [1.05, 7.35, 11.85], [-1.68, 11.3, 12.46], [-1.68, 8.42, 12.46], [2.61, 5.92, 13.2], [0.7, 1.97, 13.24], [0.0, 0.0, 13.56], [0.0, 3.94, 13.56], [-0.7, 13.8, 13.89], [-2.61, 9.86, 13.93], [1.68, 4.48, 14.66], [1.68, 7.36, 14.66], [-1.03, 11.3, 15.32], [-1.03, 8.42, 15.32], [0.1, 5.92, 16.06], [-3.41, 9.86, 16.09], [-2.71, 7.89, 16.42], [-2.71, 11.83, 16.42], [3.41, 5.92, 16.75], [-0.1, 9.86, 16.78], [1.03, 4.48, 17.52], [1.03, 7.36, 17.52], [-1.68, 11.3, 18.18], [-1.68, 8.42, 18.18], [2.61, 5.92, 18.91], [0.7, 1.97, 18.95], [0.0, 0.0, 19.28], [0.0, 3.94, 19.28], [-0.7, 13.8, 19.6], [-2.61, 9.86, 19.64], [1.68, 4.48, 20.38], [1.68, 7.36, 20.38], [-1.08, 11.26, 20.92], [-1.07, 8.4, 20.95], [0.11, 5.95, 21.81], [-3.4, 9.88, 21.81], [-2.7, 7.88, 22.15], [-2.69, 11.85, 22.11], [3.43, 5.94, 22.43], [-0.15, 9.82, 22.37], [1.13, 4.64, 23.43], [0.97, 7.52, 23.21], [-1.38, 11.26, 23.57], [-1.5, 8.54, 23.65], [2.69, 6.07, 24.55], [0.85, 2.1, 24.51], [-5.19, 8.16, 25.22], [-0.26, 3.82, 25.0], [0.16, 13.99, 25.59], [-2.48, 10.04, 25.08], [-2.09, 12.24, 25.74], [1.53, 7.43, 25.72], [-1.98, 3.81, 7.06], [3.43, 8.03, 7.06], [-2.62, 5.92, 7.74], [0.57, 9.86, 7.51], [-0.17, 8.0, 7.92], [-0.17, 11.72, 7.92], [-0.51, 5.92, 8.07], [2.65, 9.86, 8.07], [1.57, 12.38, 9.02], [-3.84, 7.35, 9.02], [-1.02, 3.44, 9.67], [4.4, 8.39, 9.67], [0.15, 13.81, 10.33], [1.99, 9.86, 10.34], [2.67, 7.91, 10.7], [2.67, 11.81, 10.7], [-2.03, 5.92, 10.95], [-0.11, 1.97, 11.09], [1.04, 12.37, 11.85], [-4.37, 7.35, 11.85], [-1.68, 3.41, 12.46], [3.73, 8.42, 12.46], [-2.81, 5.92, 13.2], [0.7, 9.86, 13.24], [0.0, 7.89, 13.56], [0.0, 11.83, 13.56], [-0.7, 5.92, 13.89], [2.81, 9.86, 13.93], [1.68, 12.36, 14.66], [-3.73, 7.36, 14.66], [-1.03, 3.41, 15.32], [4.39, 8.42, 15.32], [0.1, 13.8, 16.06], [2.01, 9.86, 16.09], [2.71, 7.89, 16.42], [2.71, 11.83, 16.42], [-2.01, 5.92, 16.75], [-0.1, 1.97, 16.78], [1.03, 12.36, 17.52], [-4.39, 7.36, 17.52], [-1.68, 3.41, 18.18], [3.73, 8.42, 18.18], [-2.81, 5.92, 18.91], [0.7, 9.86, 18.95], [0.0, 7.89, 19.28], [0.0, 11.83, 19.28], [-0.7, 5.92, 19.6], [2.81, 9.86, 19.64], [1.68, 12.36, 20.38], [-3.73, 7.36, 20.38], [-1.02, 3.4, 21.02], [4.36, 8.39, 21.01], [0.14, 13.83, 21.78], [2.05, 9.86, 21.87], [2.69, 7.89, 22.11], [-2.68, 3.95, 22.14], [-1.99, 5.9, 22.59], [-0.1, 1.89, 22.46], [1.04, 12.37, 23.27], [-4.4, 7.43, 23.25], [-1.61, 3.18, 23.73], [3.82, 8.2, 24.02], [-3.08, 5.85, 24.72], [-0.12, 9.82, 25.58], [-0.38, 7.68, 25.13], [-0.08, 11.93, 25.13], [-0.97, 5.7, 25.52], [2.5, 9.62, 25.18], [1.93, 11.72, 25.69], [-2.94, 7.89, 25.69], [-0.19, 12.26, 38.67], [-2.3, 12.7, 39.03], [-2.3, 12.7, 36.74], [-0.2, 12.27, 36.48], [-0.21, 12.26, 34.25], [-2.32, 12.7, 34.49], [-2.15, 12.31, 32.29], [-0.03, 11.88, 32.01], [-0.16, 11.88, 29.8], [-2.22, 12.39, 30.06], [-2.25, 12.39, 27.77], [-0.0, 11.95, 27.61], [-3.2, 6.12, 38.67], [0.11, 14.45, 39.03], [0.11, 14.46, 36.74], [-3.21, 6.13, 36.48], [-3.22, 6.13, 34.25], [0.09, 14.45, 34.49], [0.27, 14.06, 32.29], [-3.03, 5.76, 32.01], [-3.01, 5.91, 29.81], [0.28, 14.05, 30.02], [0.16, 14.07, 27.76], [-3.1, 5.83, 27.59], [-0.79, 7.87, 38.67], [-2.9, 8.31, 39.03], [-2.9, 8.32, 36.74], [-0.8, 7.88, 36.48], [-0.81, 7.88, 34.25], [-2.92, 8.32, 34.49], [-2.76, 7.95, 32.28], [-0.65, 7.51, 31.98], [-0.71, 7.55, 29.74], [-2.81, 8.08, 30.04], [-2.78, 7.95, 27.76], [-0.65, 7.72, 27.44], [1.61, 9.63, 38.67], [-0.49, 10.07, 39.03], [-0.5, 10.07, 36.74], [1.61, 9.64, 36.48], [1.6, 9.63, 34.25], [-0.51, 10.07, 34.49], [-0.33, 9.67, 32.3], [1.77, 9.26, 32.0], [1.8, 9.49, 29.81], [-0.3, 9.67, 30.05], [-0.26, 9.83, 27.79], [1.8, 9.32, 27.61], [-1.4, 3.49, 38.67], [1.91, 11.82, 39.03], [1.91, 11.83, 36.74], [-1.4, 3.5, 36.48], [-1.41, 3.5, 34.25], [1.89, 11.83, 34.49], [2.07, 11.46, 32.28], [-1.23, 3.13, 32.03], [-1.26, 3.24, 29.82], [2.01, 11.62, 29.99], [2.24, 11.56, 27.72], [-1.09, 2.37, 26.45], [1.01, 5.25, 38.67], [-1.09, 5.68, 39.03], [-1.1, 5.69, 36.74], [1.01, 5.25, 36.48], [0.99, 5.25, 34.25], [-1.11, 5.69, 34.49], [-0.92, 5.32, 32.3], [1.17, 4.87, 31.97], [1.12, 4.93, 29.74], [-0.93, 5.37, 30.06], [-0.94, 5.51, 27.75], [1.07, 4.84, 27.39], [3.42, 7.0, 38.67], [1.31, 7.44, 39.03], [1.31, 7.44, 36.74], [3.41, 7.01, 36.48], [3.4, 7.0, 34.25], [1.29, 7.44, 34.49], [1.46, 7.07, 32.27], [3.58, 6.62, 32.01], [3.57, 6.66, 29.81], [1.45, 7.15, 29.99], [1.44, 7.04, 27.75], [3.53, 6.67, 27.51], [-5.01, 8.75, 38.67], [3.72, 9.19, 39.03], [3.72, 9.2, 36.74], [-5.01, 8.76, 36.48], [-5.02, 8.76, 34.25], [3.7, 9.2, 34.49], [3.87, 8.81, 32.3], [-4.86, 8.38, 31.99], [-4.94, 8.38, 29.78], [3.82, 8.88, 30.08], [3.86, 8.84, 27.91], [-4.87, 8.36, 27.51], [-2.6, 10.5, 38.67], [0.71, 3.05, 39.03], [0.71, 3.06, 36.74], [-2.6, 10.51, 36.48], [-2.62, 10.51, 34.25], [0.69, 3.06, 34.49], [0.87, 2.67, 32.27], [-2.43, 10.13, 31.99], [-2.37, 10.21, 29.76], [0.9, 2.69, 29.97], [0.57, 2.72, 27.78], [-2.57, 10.17, 27.56]], "largest_force_eV_per_A": 0.064}, "notes_on_the_results": {"warnings": ["The joined cell has rearranged, moving an atom of O in YScO₃ by 1.7 Å and an atom of N in TaN by 1.7 Å, and another search could end elsewhere."]}, "run_times": ["structure search with the learned potential PET-MAD and D3 (248 atoms): 508 s on 16 vCPUs (AMD EPYC).", "r²SCAN+rVV10 potentials and edges of a bulk crystal in our DFT code (20 atoms): 13 s on 16 vCPUs (AMD EPYC).", "HSE06 band edges of a bulk crystal in our DFT code (20 atoms): 14 s on 60 vCPUs (AMD EPYC).", "r²SCAN+rVV10 relaxation of a slab in our DFT code, 4 runs (108 to 248 atoms): 90 to 1,869 s each on 16 vCPUs (AMD EPYC).", "r²SCAN+rVV10 single point of a slab in our DFT code (248 atoms): 305 s on 60 vCPUs (AMD EPYC).", "r²SCAN+rVV10 single point of a slab in our DFT code, 2 runs (108 to 140 atoms): 126 to 144 s each on 16 vCPUs (AMD EPYC)."]}